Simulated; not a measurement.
{"what": "One Ar atom of 50 eV hits α-cristobalite SiO₂(101) with 4.9 single silanols per nm², after adding 4.9 HCl per nm², along the normal, as an ion from a plasma would", "aimed_at": "point 1 of an evenly scattered sequence", "series": "Other records change one of the energy, the projectile, the angle, the aim and the surface.", "method": "Born–Oppenheimer dynamics on r²SCAN forces from plane-wave PAW DFT in VASP, at a cutoff of 400 eV, with the PAW files O_GW_new, Si_GW, H_GW, Cl_h and Ar_GW, the Γ point, Gaussian smearing of 0.08 eV and no dipole correction. Our script moved the atoms by velocity Verlet, with a varying time step. The slab was relaxed in r²SCAN, to forces of 0.04 eV/Å, and starts at rest, with no thermal or zero-point motion. The Ar arrives as a neutral atom with 50 eV far from the surface, and stands for an ion that has been neutralised on its way in. The atoms at the slab's back are on weak springs, with friction and a mass of at least 16 daltons, so that they take up the shock as a deep solid would. Atoms over 5.1 Å to the side of the first contact have a weaker friction, which takes up what would have spread sideways, unless the projectile has touched them or they're off their sites. Spin-polarised states are tried as atoms come loose. They're also tried every 70 steps while a bond is broken. From 151 fs on, up to 32 more trials come every four steps while a recoil of B, C, N, O, S, Se, Mo or W that has been torn from its bonds has no moment, or has come back with a high spin (when a lower one is tried), and up to 20 of them every ten steps while a bond is broken and there's no spin. A torn recoil counts as loose. If a trial's state is lower, and the atom or group that gains the moment is loose, that gets the difference back as motion, having been pulled back by too high a state. Otherwise the difference is lost. Whatever comes clear of the slab is taken out of the cell, and its energy is corrected for the rest of its way by calculating it and the slab apart. The run ends 60 fs after the last atom had 1 eV or was on its way out, or at a limit of time or steps. It goes on for up to 510 fs after the hardest collision while a halogen, or a projectile heavier than He, is driven in and most of the energy is potential, since it may then rebound. If a bond has changed, an atom other than H is over 2 Å from its place, or the slab has gained or lost an atom, it's then relaxed with its back held, which is a sudden quench.", "surface": "The slab was cut from the bulk crystal, with two sheets of tetrahedra. Its lowest layers are held at the bulk's places, and their cut bonds are capped with H. Its top was annealed with the learned potential PET-MAD-S 1.6, and r²SCAN+rVV10 then chose among several forms. The modified layer is the lowest of 16,813 structures that a search on learned potentials tried, of which r²SCAN+rVV10 in our DFT code relaxed and ranked the best. It needn't be the form that a plasma leaves. The cell is Si₃₂Cl₈O₆₄H₂₄, over 163 Å², and 10.4 Å thick. Here only 40 atoms count as its back, and the rest are free. Before the impact, as judged by distance, 2 of the cell's 8 Cl atoms are already bonded to the host (as 2 SiCl), and these molecules or ions lie loose on it: 4 HCl, 2 H₃O and 2 Cl.", "known_errors": "This is one trajectory, and no yield or mean. The first collision changes smoothly with the aim and the energy, but what leaves and what damage stays can change wholly with a shift of a few tenths of an Å, as a real surface's vibrations would bring. The surface is undamaged, where one under a plasma is soon disordered. The electrons stay in their ground state, so an ion's neutralisation energy and any heating of the electrons are left out. Along the part of its path that lies no more than 1 Å outside the slab, Lindhard and Scharff's formula puts the projectile's loss to them at 3.5 eV (7% of its energy), which is only a rough guide for so slow an atom, and ignores the slab's gap, which should lessen it. The usual cells' sizes and frictions were tested with the learned potential NEP89 and a ZBL repulsion, on 780 impacts of Ar at 25 to 75 eV on 13 surfaces, against cells of about 800 to 1,500 atoms, which for the amorphous ones were wider but no deeper. The projectile's fate was the same in 97%, and the energy that it kept differed by a mean 0.4% of the impact's. Where either cell lost an atom off its top, both lost as many in about 70%. The counts of broken bonds differed by 28% of their mean. This sort of impact hasn't been checked against measurements.", "doubts": ["Some of these results are doubtful; see the notes after them."], "depths": "Depths count down from the host's top, which is the highest atom of its own elements in the slab at rest, outside any loose molecule, and are negative above that. Bonds are judged by distance.", "first_atoms_near_the_line_of_flight_in_r²SCAN": [{"atom": "H", "depth_Å": -0.68, "off_the_line_by_Å": 1.69, "bonded_to": "1 O", "its_shortest_bond_Å": 0.99, "Bader_charge_e": 0.7}, {"atom": "O", "depth_Å": 0.01, "off_the_line_by_Å": 1.79, "bonded_to": "1 Si and 1 H", "its_shortest_bond_Å": 0.99, "Bader_charge_e": -1.49}, {"atom": "O", "depth_Å": 2.58, "off_the_line_by_Å": 0.89, "bonded_to": "2 Si", "its_shortest_bond_Å": 1.62, "Bader_charge_e": -1.62}, {"atom": "O", "depth_Å": 1.92, "off_the_line_by_Å": 1.94, "bonded_to": "2 Si", "its_shortest_bond_Å": 1.62, "Bader_charge_e": -1.62}], "outcome_in_r²SCAN": "The Ar is reflected, and keeps 2.58 eV (5.2% of its energy). Nothing else leaves within 529 fs. No bond is left broken or new.", "the_trajectory_in_r²SCAN": {"fs": 529, "steps": 400, "the_projectile's_greatest_depth_Å": 2.13, "its_closest_approaches_Å": {"Cl": 2.37, "H": 1.9, "O": 1.75, "Si": 1.43}, "falls_to_a_lower_electronic_state": ["0.35 eV at 70 fs"], "what_came_clear": [{"what": "Ar", "through": "the top", "clear_after_fs": 440, "kinetic_energy_far_away_eV": 2.58, "degrees_from_the_normal": 18, "turned_by_degrees": 162, "cost_of_the_rest_of_its_way_when_taken_out_eV": 0.01}], "greatest_kinetic_energy_of_one_of_the_slab's_atoms_eV": {"Si": {"in_the_trajectory": 9.09, "from_a_head-on_collision_of_two_free_atoms": 48.48}, "O": {"in_the_trajectory": 7.62, "from_a_head-on_collision_of_two_free_atoms": 40.84}, "H": {"in_the_trajectory": 0.34, "from_a_head-on_collision_of_two_free_atoms": 4.8}, "Cl": {"in_the_trajectory": 1.11, "from_a_head-on_collision_of_two_free_atoms": 49.82}}, "where_the_energy_is_at_the_end_eV": {"the_motion_of_all_that_left": 2.58, "the_motion_of_all_that_stayed": 5.4, "potential_energy": 8.6, "taken_up_by_friction": 33.86, "lost_in_changes_of_electronic_state": 0.35, "lost_by_the_total's_error": -0.78}, "some_steps": {"columns": ["fs", "the projectile's depth, Å", "its kinetic energy, eV", "its nearest atom, Å", "the slab's kinetic energy, eV", "the potential energy, eV"], "rows": [[0.8, -4.83, 50.01, "Cl 3.70", 0.0, -0.01], [5.0, -4.18, 49.95, "Cl 3.28", 0.0, 0.03], [9.2, -3.53, 49.82, "Cl 2.95", 0.0, 0.15], [13.4, -2.88, 49.58, "Cl 2.74", 0.01, 0.37], [17.6, -2.23, 49.33, "H 2.30", 0.03, 0.58], [21.8, -1.58, 48.75, "H 1.98", 0.07, 1.09], [26.0, -0.94, 47.06, "H 1.92", 0.27, 2.57], [30.3, -0.3, 45.02, "O 2.01", 0.89, 3.98], [46.9, 1.85, 13.18, "Si 1.43", 11.65, 25.08], [70.1, 2.12, 4.38, "Si 2.39", 16.2, 26.5], [227.9, 1.4, 1.11, "O 2.35", 9.43, 23.04], [325.2, -1.55, 2.66, "H 2.56", 13.95, 11.71], [429.6, -5.07, 2.59, "Cl 3.91", 9.35, 9.24], [470.1, null, null, null, 7.76, 8.65], [510.1, null, null, null, 6.35, 8.32]]}}, "the_hardest_collision": {"about": "The step with the greatest force on the projectile, before anything had left. Its potential energy counts from the slab at rest and the projectile far away, and is a single point in each method on r²SCAN's structures.", "fs": 46.9, "depth_Å": 1.85, "nearest_atom": "Si", "distance_Å": 1.43, "r²SCAN_force_eV_per_Å": 65.3, "the_projectile's_kinetic_energy_eV": 13.18, "potential_energy_eV": {"r²SCAN": 25.08, "r²SCAN+rVV10": 24.89, "PBEsol": 24.05, "RPBE": 25.91}, "the_methods'_spread": "1.86 eV, which is 4% of the impact's energy"}, "starting_structure": {"about": "36 atoms at and beneath the first contact, relaxed in r²SCAN. All places are in Cartesian Å, with x and y from the aim, and z from the host's top. The line of flight crosses x = y = 0 at z = 4.05.", "cell": [[-2.052, 12.692, 0.0], [-12.857, 0.0, 0.0], [0.0, 0.0, 24.4]], "r²SCAN_gap_on_these_k-points_eV": 5.75, "atoms": ["Cl 1.12 2.41 2.26", "Cl 4.09 0.10 2.26", "H 0.48 3.55 1.93", "O -3.20 2.34 0.84", "H 3.28 -1.14 0.75", "H -0.13 1.68 0.68", "H -2.22 2.18 0.57", "H -3.53 3.25 0.51", "H 3.92 -3.10 0.51", "H -3.76 1.61 0.34", "H -5.02 -0.05 0.17", "O 3.12 -1.78 0.00", "O -0.83 1.58 -0.01", "Cl -0.72 -2.38 -0.13", "O -4.51 0.61 -0.43", "O 0.89 2.94 -1.48", "Si 3.25 -1.15 -1.50", "O 4.54 -0.18 -1.50", "Si -0.47 2.06 -1.53", "O 1.91 -0.34 -1.92", "O -1.73 2.94 -2.02", "Si -4.41 0.19 -2.02", "Si -0.66 -2.96 -2.08", "O -3.46 -1.10 -2.21", "O 0.29 -4.25 -2.22", "O 3.40 -2.36 -2.57", "O -0.32 0.83 -2.58", "Si 1.79 3.68 -2.59", "Si -3.61 -2.66 -2.59", "O -2.14 -3.34 -2.62", "O 3.26 3.00 -2.62", "O -3.76 1.40 -2.84", "Si 0.70 -0.36 -3.00", "O -0.08 -1.77 -3.00", "Si -3.02 2.83 -3.00", "O 1.22 -0.14 -4.52"]}, "notes_on_the_results": {"doubts": ["The run reached its limit of steps at 529 fs, so more might yet have happened."]}, "run_times": ["r²SCAN relaxation in VASP (128 atoms): 1,854 s on 32 vCPUs (Intel Xeon).", "single points of a free atom or molecule in VASP, in several spin states (r²SCAN) (1 atoms): 32 s on 16 vCPUs (AMD EPYC).", "a leg of a r²SCAN trajectory in VASP, 10 runs (129 atoms): 5,696 to 9,285 s each on 32 vCPUs (AMD EPYC, Intel Xeon).", "single points in VASP (r²SCAN, r²SCAN+rVV10, PBEsol, RPBE), 2 runs (128 to 129 atoms): 244 to 291 s each on 32 vCPUs (AMD EPYC, Intel Xeon).", "single points of a free atom or molecule in VASP, in several spin states (r²SCAN, r²SCAN+rVV10, PBEsol, RPBE) (1 atoms): 54 s on 16 vCPUs (AMD EPYC).", "r²SCAN single point in VASP, with Bader's charges by critic2 (128 atoms): 126 s on 32 vCPUs (AMD EPYC)."]}